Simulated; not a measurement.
{"material": "amorphous Al₅₂Si₄₈ oxynitride with 13% N", "family": "silicate, aluminate and oxynitride glasses", "design": {"Al": 52, "Mg": 0, "Sr": 0, "La": 0, "Y": 0, "Sc": 0, "Ta": 0, "Ti": 0, "nitrogen": 13}, "nominal_atomic_percent": {"Al": 19.74, "Si": 18.23, "O": 53.97, "N": 8.06}, "method": "One small cell of this glass, which a learned potential quenched from the melt. r²SCAN in the DFT code relaxed the atoms without spin, in a cell whose volume the potential had set, and HSE06 was run on the result. A gap lies between a cell's highest filled and lowest empty levels at Γ, so tail and defect states count. The formation energy is from the elements' crystals and O₂ and N₂ molecules, with no correction. The quench is many orders of magnitude faster than any real melt's, and the glass has no hydrogen or pores, so a deposited film may be denser or lighter. This composition may crystallise, unmix or lose nitrogen when it is really melted.", "check_against_measurements": "None of these values has been checked against measurements.", "atoms_in_the_cell": {"Al": 16, "N": 6, "O": 43, "Si": 14}, "shows_crystalline_order": false, "formation_energy_ev_per_atom": -2.722, "r2scan_gap_ev": 3.615, "hse06_gap_ev": 4.521, "relaxation": {"converged": true, "steps": 6, "energy_change_ev": -0.082, "largest_force_left_ev_per_angstrom": 0.017}, "structure_from_the_learned_potential": {"cubic_cell_side_angstrom": 9.981, "positions_angstrom": {"Al": [[5.29, 3.71, 4.414], [2.778, 1.159, 1.645], [2.203, 0.429, 4.791], [6.804, 0.849, 4.401], [0.072, 8.123, 7.582], [9.08, 1.027, 6.153], [0.414, 0.468, 9.081], [2.856, 2.06, 7.36], [4.89, 6.038, 6.51], [7.506, 8.656, 9.297], [4.086, 0.418, 9.002], [8.029, 3.212, 9.238], [8.077, 0.869, 1.31], [8.951, 5.895, 9.526], [5.79, 0.069, 6.853], [5.361, 2.74, 0.645]], "N": [[4.71, 1.558, 7.511], [5.737, 9.036, 8.47], [5.125, 3.807, 9.113], [3.688, 7.112, 7.598], [1.032, 7.243, 6.277], [3.802, 6.926, 5.089]], "O": [[3.562, 8.733, 9.797], [6.165, 5.919, 7.743], [9.825, 2.554, 6.629], [2.498, 5.377, 1.893], [1.37, 4.754, 5.521], [5.372, 7.992, 3.005], [5.391, 9.418, 5.184], [4.84, 3.824, 1.94], [7.153, 2.892, 7.738], [9.729, 9.872, 7.41], [7.203, 9.899, 2.729], [8.655, 7.405, 8.564], [8.833, 5.891, 5.276], [4.329, 1.249, 0.593], [2.473, 2.12, 5.602], [9.72, 2.211, 9.164], [8.364, 1.819, 4.447], [5.625, 2.063, 4.266], [0.729, 6.363, 3.549], [7.09, 8.03, 0.881], [6.574, 4.862, 4.07], [1.77, 7.75, 1.582], [7.131, 2.245, 0.596], [9.488, 1.41, 2.12], [2.338, 0.793, 8.436], [0.787, 2.985, 3.771], [1.945, 3.427, 7.961], [1.548, 0.222, 0.725], [2.403, 2.83, 1.598], [4.995, 4.086, 6.267], [6.319, 7.002, 5.389], [0.401, 0.558, 4.703], [9.431, 4.515, 8.504], [8.624, 9.94, 9.869], [2.714, 9.295, 6.0], [3.345, 3.896, 3.938], [2.818, 0.503, 3.214], [7.371, 0.447, 6.153], [9.978, 5.952, 0.94], [7.421, 4.974, 9.867], [1.023, 8.455, 9.043], [7.8, 7.234, 3.301], [5.073, 6.557, 9.906]], "Si": [[4.601, 7.727, 8.852], [9.764, 1.708, 3.648], [6.876, 8.256, 2.431], [7.438, 6.141, 4.477], [1.163, 6.3, 1.991], [0.484, 6.1, 5.137], [5.546, 3.101, 7.599], [2.742, 7.671, 6.254], [1.973, 8.673, 0.32], [5.073, 7.906, 4.607], [1.945, 3.465, 4.779], [5.902, 5.32, 9.218], [0.359, 3.25, 7.974], [3.251, 4.015, 2.22]]}}, "structure_relaxed_by_dft": {"cubic_cell_side_angstrom": 9.981, "positions_angstrom": {"Al": [[5.297, 3.684, 4.413], [2.787, 1.188, 1.66], [2.206, 0.427, 4.787], [6.797, 0.835, 4.402], [0.066, 8.131, 7.592], [9.076, 1.051, 6.15], [0.421, 0.473, 9.082], [2.863, 2.063, 7.357], [4.904, 6.051, 6.5], [7.494, 8.665, 9.297], [4.096, 0.441, 9.023], [8.04, 3.206, 9.221], [8.073, 0.876, 1.317], [8.956, 5.899, 9.537], [5.772, 0.064, 6.836], [5.363, 2.765, 0.648]], "N": [[4.711, 1.562, 7.509], [5.721, 9.052, 8.476], [5.133, 3.814, 9.115], [3.691, 7.117, 7.593], [1.013, 7.244, 6.281], [3.788, 6.932, 5.089]], "O": [[3.551, 8.741, 9.809], [6.187, 5.885, 7.712], [9.847, 2.555, 6.639], [2.506, 5.391, 1.9], [1.36, 4.745, 5.508], [5.373, 7.997, 2.989], [5.377, 9.405, 5.171], [4.839, 3.826, 1.966], [7.161, 2.869, 7.725], [9.72, 9.878, 7.415], [7.21, 9.891, 2.727], [8.645, 7.412, 8.566], [8.82, 5.865, 5.277], [4.341, 1.268, 0.608], [2.465, 2.122, 5.607], [9.729, 2.212, 9.161], [8.354, 1.819, 4.457], [5.611, 2.038, 4.242], [0.711, 6.372, 3.556], [7.11, 8.02, 0.883], [6.593, 4.82, 4.063], [1.774, 7.77, 1.615], [7.135, 2.258, 0.603], [9.491, 1.386, 2.133], [2.345, 0.792, 8.43], [0.786, 2.964, 3.755], [1.969, 3.436, 7.977], [1.571, 0.237, 0.724], [2.406, 2.853, 1.568], [5.004, 4.074, 6.257], [6.286, 6.974, 5.359], [0.401, 0.555, 4.712], [9.436, 4.51, 8.513], [8.608, 9.948, 9.872], [2.713, 9.292, 5.999], [3.332, 3.875, 3.93], [2.836, 0.518, 3.219], [7.364, 0.428, 6.145], [0.008, 5.972, 0.947], [7.422, 4.978, 9.859], [1.007, 8.474, 9.067], [7.798, 7.215, 3.296], [5.101, 6.568, 9.886]], "Si": [[4.576, 7.736, 8.861], [9.755, 1.695, 3.659], [6.879, 8.245, 2.427], [7.428, 6.124, 4.472], [1.172, 6.311, 2.006], [0.468, 6.091, 5.146], [5.556, 3.097, 7.603], [2.736, 7.673, 6.251], [1.969, 8.684, 0.348], [5.053, 7.902, 4.581], [1.932, 3.448, 4.772], [5.915, 5.325, 9.19], [0.383, 3.258, 7.988], [3.248, 4.018, 2.221]]}}, "run_times": ["a learned potential's quench at 7 K/ps in LAMMPS, 4 melts to a run, 4 runs (398 to 400 atoms): 4,505 to 5,239 s each on 4 vCPUs (AMD EPYC).", "a learned potential's quench of 6 small cells in LAMMPS (79 atoms): 320 s on 4 vCPUs (AMD EPYC).", "r²SCAN relaxation, 6 runs (79 atoms): 16 to 63 s each on 16 vCPUs (AMD EPYC, Intel Xeon).", "r²SCAN single point, 6 runs (79 atoms): 7 to 12 s each on 16 vCPUs (AMD EPYC).", "HSE06 single point, 6 runs (79 atoms): 12 to 28 s each on 16 vCPUs (AMD EPYC, Intel Xeon)."]}